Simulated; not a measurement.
{"formula": "V3S2", "space_group": "I4/mmm", "property": "plasma frequency and Fermi velocity", "method": {"name": "r²SCAN+rVV10", "program": "The DFT code and BoltzTraP2 26.3.1", "known_error": "In our tests on 28 metals, its plasma frequencies missed the measured ones by 13% in the median and were mostly too high, most of all in the magnets Fe and FeSn, at 1.7 and 2.6 times the measured."}, "notes": ["BoltzTraP2 interpolated the bands from 891 irreducible k-points. The sums over the Fermi surface are at 300 K, without spin–orbit coupling. The plasma frequency is Drude's, unscreened. All electrons are taken to have one mean free path λ, which isn't calculated. Correlations that make electrons heavier are left out.", "These are the figures of the magnetic order that is given, and can change much with that order.", "The remaining notes are on the crystal's structure and ground state.", "r²SCAN+rVV10 can give a metal moments that are too large, or that the real one lacks, and can choose the wrong order."], "caution": "The crystal's structure or ground state is in some doubt; see the notes after the results.", "values": {"plasma_frequency_eV": 3.24, "rms_fermi_velocity_1e5_m_per_s": 3.13, "resistivity_times_mean_free_path_1e-16_ohm_m2": 15.8, "lowest_plasma_frequency_eV": 1.13, "highest_plasma_frequency_eV": 3.88, "resistivity_times_mean_free_path_along_best_axis_1e-16_ohm_m2": 11.1, "resistivity_times_mean_free_path_along_worst_axis_1e-16_ohm_m2": 105}, "structure": {"cell": {"a": 3.115, "c": 15.376}, "sites": [["V", "2a", 0, 0, 0], ["V", "4e", 0, 0, 0.4011], ["S", "4e", 0, 0, 0.1603]], "relaxed_in": "r²SCAN+rVV10", "starting_structure": "a guess, made by putting other elements into a known structure and scaling its cell"}, "ground_state": {"method": "r²SCAN+rVV10", "program": "dft", "energy_above_hull_meV_per_atom": 211, "magnetic_order": "antiferromagnetic", "kind_of_order_is_decided_in_this_method": false}, "notes_on_the_results": {"notes": ["The plasma frequency is 3.88 eV in the ab plane and 1.13 along c, with a root mean square of 3.24.", "The resistivity times λ is 11.1 × 10⁻¹⁶ Ω m² in the ab plane and 105 along c, with a harmonic mean of 15.8.", "The remaining notes are on the crystal's structure and ground state.", "The magnetic order is undecided, since the lowest states are too close to rank with confidence."]}, "run_times": {"this_property": ["r²SCAN+rVV10 single point with band energies, 7 runs (10 atoms, 576 k-points, spin-polarised): from 8 s (bands at 63 k-points) to 35 s (bands at 891 k-points) on 16 vCPUs (AMD EPYC), summing to 2.3 min.", "BoltzTraP2, band interpolation and Boltzmann transport, 4 runs (10 atoms, 12 bands): from 3 s (63 irreducible k-points) to 8 s (891 irreducible k-points) on 4 vCPUs (AMD EPYC), summing to 19 s.", "Together these used 38 vCPU-minutes."]}}